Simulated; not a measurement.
{"formula": "Nb3CoAl2C", "space_group": "Fd-3m", "property": "plasma frequency and Fermi velocity", "method": {"name": "r²SCAN", "program": "The DFT code and BoltzTraP2 26.3.1", "known_error": "In our tests on 28 metals, its plasma frequencies missed the measured ones by 13% in the median and were mostly too high, most of all in the magnets Fe and FeSn, at 1.7 and 2.6 times the measured."}, "notes": ["BoltzTraP2 interpolated the bands from 145 irreducible k-points. The sums over the Fermi surface are at 300 K, without spin–orbit coupling. The plasma frequency is Drude's, unscreened. All electrons are taken to have one mean free path λ, which isn't calculated. Correlations that make electrons heavier are left out.", "These are the figures of the magnetic order that is given, and can change much with that order."], "caution": "The crystal's structure or ground state is in some doubt; see the notes after the results.", "values": {"plasma_frequency_eV": 2.1, "rms_fermi_velocity_1e5_m_per_s": 2.17, "resistivity_times_mean_free_path_1e-16_ohm_m2": 26.7, "spin_polarisation_of_current_percent": -5}, "structure": {"origin_choice": 2, "cell": {"a": 11.595}, "sites": [["Nb", "48f", 0.4354, 0.125, 0.125], ["Co", "16c", 0, 0, 0], ["Al", "32e", 0.2065, 0.2065, 0.2065], ["C", "16d", 0.5, 0.5, 0.5]], "relaxed_in": "r²SCAN", "starting_structure": "a guess, made by putting other elements into another crystal's structure, and relaxing or resizing it with learned potentials"}, "ground_state": {"method": "r²SCAN", "program": "dft", "energy_above_hull_meV_per_atom": 0, "magnetic_order": "ferromagnetic", "kind_of_order_is_decided_in_this_method": false}, "notes_on_the_results": {"notes": ["The mean plasma frequency is 1.45 eV for the majority spin and 1.52 eV for the minority spin, which add in squares. In these sums the two spins have 0.20 and 0.30 states per eV and atom, with root-mean-square velocities of 2.38 and 2.02 × 10⁵ m/s. With one relaxation time, the current's spin polarisation is 5%, in favour of the minority spin.", "The remaining notes are on the crystal's structure and ground state.", "The magnetic order is undecided, since the lowest states are too close to rank with confidence. DFT often gives a metal weak moments that the real one lacks, so this one's may not be real."]}, "run_times": {"this_property": ["r²SCAN single point with band energies, 7 runs (28 atoms, 6×6×6 k-mesh, spin-polarised): from 40 s (bands at 56 k-points) to 2.7 min (bands at 320 k-points) on 16 vCPUs (Intel Xeon), summing to 10 min.", "BoltzTraP2, band interpolation and Boltzmann transport, 4 runs (28 atoms, 20 bands): from 3 s (16 irreducible k-points) to 4 s (145 irreducible k-points) on 4 vCPUs (Intel Xeon), summing to 15 s.", "Together these used 2.7 vCPU-hours."]}}